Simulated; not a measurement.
{"reaction": "CH3CH2SH + cyclo[OSiH2OSiH2OSiH2] → CH3CH2SSiH2OSiH2OSiH2OH", "site": "cyclo[OSiH2OSiH2OSiH2] stands for a siloxane ring of three Si. The surface is silica.", "what": "Exchange, which opens the ring. It breaks H–S and Si–O, and makes H–O and Si–S.", "about": "In area-selective deposition, unwanted growth often starts at a few sites or flaws of the surface that should stay bare. This is one first reaction at such a site, of a precursor, a fragment of one, an inhibitor, a co-reactant or a by-product. The second reactant is a small molecule that stands for one site of a surface, and its other groups only cap the bonds that would go on into the solid. It's free in the gas, so it lacks the solid's stiffness, crowding and neighbouring sites, and a cap that bends round and binds can set a value or a trend. Each molecule is taken as a monomer, though some dimerise, as many of Al's do. The entropies and rates are those of two free molecules, so they don't give a chance of sticking to a surface. The reaction was listed by rule, so the same pair may react faster in another way, and its molecules may never have been made. A complex may be held by a cap, and needn't be the lowest. Formulas show which atoms were joined at the start, and no multiple bonds.", "method": {"program": "PySCF 2.15.1, in Gaussian basis sets with density fitting. Elements beyond Kr have scalar-relativistic core potentials, and lighter ones no relativity.", "search": "The learned potential OrbMol-v2 searched each molecule's shapes, conformers and spins. It sought the path from random guesses with the bonds half made, and by drawing the free molecules together, and followed each saddle down on both sides. Isomers of one complex are taken to interconvert freely.", "structures": "The lowest few forms of each molecule and the lowest path's saddles were relaxed in ωB97X-D3(BJ), in def2-TZVP with def2-SVP on C and H. So were that path's intermediates, and the reactants' complex and the deepest one where the potential binds them by over 34 kJ/mol, in one whole spin. That functional also gave the harmonic vibrations (by finite differences), the dipoles, the Mayer bond orders and the Hirshfeld charges, whose free atoms are spherical, spin-restricted Hartree–Fock ones.", "energies": "Single points on those structures in def2-TZVPD, with no counterpoise correction. ωB97M-V is the main method, and each molecule has the spin that is lowest in it. Open shells are unrestricted, and so is a singlet saddle, pair's complex or molecule with a partly filled d shell, where ωB97X-D3(BJ) finds that lower. Those states were tested for stability only in that functional, from which the others start. The d⁰ molecules of Cr, Ru and Os were tested too, unless a doubt says otherwise, but are taken as open shells only where all four functionals prefer that by 8 kJ/mol or more, since exact exchange favours it. Other singlet molecules are restricted and untested. r²SCAN has no exact exchange, and usually puts barriers too low. Spin–orbit coupling is left out, but for the levels of free O, OH and halogen atoms, which are from separate first-order PBE0 runs in our DFT code.", "CCSD(T)": "On restricted Hartree–Fock orbitals with a frozen core, in def2-TZVPP, plus MP2's change on going to def2-QZVPP. It isn't extrapolated to a complete basis. Transition metals' outer s and p shells, and the d shells of Ga to Br and In to I, are correlated in these valence bases with no counterpoise correction, which overbinds their saddles and complexes (by up to 26 kJ/mol, or 39%, in a few tests in MP2).", "thermal_terms": "Ideal gases at 1 bar, of rigid rotors with unscaled harmonic vibrations, each in one conformer. The entropy of modes under about 100 cm⁻¹ is damped by Grimme's formula. All the methods share these terms.", "rates": "Transition-state theory from the free reactants over each saddle, with Eckart's tunnelling. That is in series with their meeting, as hard spheres 5 Å across, and with the products' parting, by detailed balance with such a meeting (or for a single product, with its falling apart at kT/h). They're forward rates, in the limit of high pressure, with any complex in a steady state. An error of 10 kJ/mol changes one eightfold at 300 °C. The shared entropies' error can be tenfold too, and isn't in the spread."}, "known_errors": ["Against measurements on small molecules, ωB97M-V missed three of our five marks. Its reaction enthalpies are off by 7 kJ/mol on average (8%) in 27 cases with no transition metal, which passed, and by 20 (24%) in 14 with one, which missed. Its 16 rates of abstraction are off threefold on average, which passed. Its 12 other rates are off twentyfold, and their changes between like cases by 106%, which missed. The worst are its only two of transition metals: Ti(NMe2)4 with NH3 is ten million times too slow, for no known reason, and Fe(CO)4 with H2, which changes spin, 20,000 times too fast. Its 20 activation energies are off by 7 kJ/mol (42%), which missed. In that order CCSD(T), which lacks that Ti case, is off by 6%, 16%, elevenfold, eightfold and 21%. Four more cases have no calculated rate. Nearly all the rates are of silanes and germanes, and none is of Mo, W, Ru, Rh or Ir, nor of an exchange between centres, a silylation, an addition to an oxo or a transfer of O.", "In 47 random cases with a rate, most of them small, a separate search from other random starts gave one over ten times higher in 1 (2%), by 300,000 times, and over ten times lower in 2.", "DFT refines only the potential's lowest saddle for a stage, unless that fails. ", "No site's model was checked against a measurement on a surface. So a small difference between two sites may be chance."], "molecules": {"CH3CH2SH": {"spin": "singlet", "reacting_bonds": ["H–S 1.34 Å, order 0.97"], "dipole_D": 1.69, "symmetry_number": 1}, "cyclo[OSiH2OSiH2OSiH2]": {"spin": "singlet", "reacting_bonds": ["Si–O 1.64 Å, order 1.11"], "charges_e": ["Si +0.51"], "dipole_D": 0.0, "symmetry_number": 6}, "CH3CH2SSiH2OSiH2OSiH2OH": {"spin": "singlet", "reacting_bonds": ["H–O 0.97 Å, order 0.89", "Si–S 2.12 Å, order 1.11"], "charges_e": ["Si +0.39"], "dipole_D": 2.44, "symmetry_number": 1}}, "the_parted_bond_in_the_product": "H–S 2.36 Å, order 0.11", "reaction_enthalpy_at_298_K_kJ_mol": {"ωB97M-V": 23.5, "PW6B95-D3(BJ)": 21.7, "PBE0-D3(BJ)": 8.9, "r²SCAN-D4": 17.1, "CCSD(T)": 26.3, "range": "17.4 kJ/mol, 89% of their mean size", "signs": "agree"}, "of_which_zero_point_kJ_mol": 7.9, "reaction_entropy_at_298_K_J_mol_K": -149.3, "ωB97M-V_reaction_free_energy_at_1_bar_kJ_mol": {"100 °C": 80.1, "200 °C": 96.0, "300 °C": 111.9, "400 °C": 127.7}, "paths": [{"whole_spin": "singlet", "tries": 160, "path": "The lowest found. A lower one may exist.", "stages": [{"saddle_between": "the reactants' complex and the product, by descents on the potential, whose saddle is like this one", "imaginary_mode_cm-1": "421i", "enthalpy_over_the_free_reactants_at_298_K_kJ_mol": {"ωB97M-V": 130.7, "PW6B95-D3(BJ)": 125.5, "PBE0-D3(BJ)": 112.3, "r²SCAN-D4": 117.0, "CCSD(T)": 137.4, "range": "25.1 kJ/mol, 20% of their mean size", "signs": "agree"}, "of_which_zero_point_kJ_mol": 0.1, "entropy_at_298_K_J_mol_K": -174.2, "parting": ["H–S 1.81 Å, order 0.41", "Si–O 1.83 Å, order 0.69"], "forming": ["H–O 1.08 Å, order 0.58", "Si–S 2.41 Å, order 0.73"], "charge_on_the_first_reactants_atoms_e": 0.0, "structure_Å": "C 0.00 0.00 0.00; H -0.07 -1.09 -0.17; H -0.80 0.49 -0.58; H 0.96 0.35 -0.41; C -0.12 0.33 1.48; H -0.03 1.42 1.64; H -1.12 0.04 1.86; S 1.10 -0.49 2.55; H 2.16 -1.27 1.32; O 4.54 1.10 1.02; Si 5.95 0.40 0.66; H 6.76 0.10 1.87; H 6.71 1.22 -0.30; O 5.58 -1.06 -0.06; Si 4.08 -1.57 -0.37; H 3.97 -3.04 -0.28; H 3.56 -1.06 -1.65; O 3.09 -0.95 0.86; Si 3.13 0.60 1.83; H 3.68 0.38 3.19; H 2.30 1.76 1.44"}]}], "rates": {"°C": [100, 200, 300, 400], "log10_rate_constant_cm3_per_molecule_and_s": {"ωB97M-V": [-33.8, -29.8, -27.2, -25.3], "PW6B95-D3(BJ)": [-33.1, -29.2, -26.7, -24.9], "PBE0-D3(BJ)": [-31.2, -27.8, -25.5, -23.9], "r²SCAN-D4": [-31.9, -28.3, -25.9, -24.2], "CCSD(T)": [-34.7, -30.5, -27.8, -25.8], "range": [3.5, 2.7, 2.3, 1.9]}, "ωB97M-V_log10_chance_per_collision": [-24.3, -20.4, -17.8, -15.9], "ωB97M-V_limited_at_300_°C_by": "a saddle", "ωB97M-V_tunnelling_factor_at_the_highest_saddle": [1.1, 1.1, 1.0, 1.0]}, "run_times": ["search over shapes, conformers and spins, with the learned potential OrbMol-v2, 3 runs (9 to 21 atoms): 21 to 216 s each on 4 vCPUs (AMD EPYC, Intel Xeon).", "ωB97X-D3(BJ) relaxations and vibrations, and single points in four functionals, in PySCF (9 atoms): 141 s on 4 vCPUs (AMD EPYC).", "ωB97X-D3(BJ) relaxations and vibrations, and single points in four functionals, in PySCF (12 atoms): 376 s on 8 vCPUs (AMD EPYC).", "ωB97X-D3(BJ) relaxations and vibrations, and single points in four functionals, in PySCF (21 atoms): 1,523 s on 16 vCPUs (Intel Xeon).", "search for a reaction's path, with the learned potential OrbMol-v2, 2 runs (21 atoms): 499 to 573 s each on 16 vCPUs (AMD EPYC).", "ωB97X-D3(BJ) saddle search and vibrations, and single points in four functionals, in PySCF (21 atoms): 1,591 s on 16 vCPUs (AMD EPYC).", "CCSD(T) in a triple-zeta basis, and MP2 in that and a quadruple-zeta one, in PySCF, 2 runs (21 atoms): 3,408 to 4,549 s each on 32 vCPUs (AMD EPYC, Intel Xeon).", "CCSD(T) in a triple-zeta basis, and MP2 in that and a quadruple-zeta one, in PySCF (9 atoms): 85 s on 4 vCPUs (AMD EPYC).", "CCSD(T) in a triple-zeta basis, and MP2 in that and a quadruple-zeta one, in PySCF (12 atoms): 672 s on 16 vCPUs (AMD EPYC)."]}